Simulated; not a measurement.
{"property": "segregation of a dopant, solute or vacancy to a planar fault", "host": "Ta", "host_structure": "bcc", "fault": "coherent twin boundary on (1 1 2)", "guest": "Te on a site of Ta", "series": ["Guests on sites of Ta at the coherent twin boundary on (1 1 2) in bcc Ta"], "definition": "A segregation energy is that of the cell with the guest at a site, less that with it at the reference, 8.8 Å from the fault's middle. A negative one means that the fault binds the guest. The crystal is mirrored across the boundary. As the clean fault relaxed, its two sides moved 0.5 Å sideways from the ideal structure's.", "method": "r²SCAN, with plane waves and PAW, in a fixed periodic cell of 156 sites, in which the faults lie 18 Å apart and the guest 9.3 Å from its images. The learned potential PET-MAD, which knows no charge, relaxed 15 starts, with the guest or its neighbours pushed off each site. r²SCAN relaxed every atom, from each ideal site, keeping each start's symmetry, with each grain's centre held sideways. The plane waves faded out smoothly about a cutoff of 330 eV, with Gaussian smearing of 0.2 eV, and energies are taken to zero width. It was relaxed on 4×4×1 k-points, and its energy is on 7×6×2 (generalised). The DFT code's search for lower electronic states ran on each final structure, on the coarser mesh, and included magnetic ones. PBEsol and RPBE repeated the main sites as single points on r²SCAN's structures, at 300 and 300 eV. The structures were scaled by 0.993 for PBEsol and 1.010 for RPBE, which brings the pure host to that functional's own volume. There is no spin–orbit coupling, and no vibration or temperature. Neighbours are listed out to 3.49 Å, or to 1.22 times the nearest one's distance if that is more.", "known_errors": "These segregation energies haven't been checked against measurements. Wider or longer cells, or denser k-meshes, moved the energies of ten substitutional solutes in nonmagnetic elemental metals by 0.005 eV (5%) on average, and at most by 0.02. Larger cells weren't tried in compounds. A search with three times the starts and no symmetry changed one of 13 cases drawn at random, none of them an interstitial, by over 0.01 eV. That was Ni in TiN, by 0.06, which can leave its site in several directions. A metal's expansion is an estimate, corrected by the finer mesh's stress and a guessed stiffness, and can differ by 0.05 Å from its relaxed structure's.", "doubts": ["Some of these results are doubtful; see the notes after them."], "segregation_energy_on_the_site_nearest_the_fault's_middle_eV": {"r2SCAN": -0.155, "PBEsol": -0.172, "RPBE": -0.162}, "agreement": "The methods agree on the sign. They span 0.017, or 10% of their mean size.", "sites": [{"height_ang": -0.67, "segregation_energy_eV": {"r2SCAN": -0.155, "PBEsol": -0.172, "RPBE": -0.162}, "r2SCAN": {"without_the_guest": {"neighbours_ang": "1 Ta at 2.810, 2 Ta at 2.856, 2 Ta at 2.862, 1 Ta at 2.909, 4 Ta at 3.054, 1 Ta at 3.258, 2 Ta at 3.385", "bader_charge_e": 0.02}, "neighbours_ang": "2 Ta at 2.879, 2 Ta at 2.892, 1 Ta at 2.900, 1 Ta at 2.921, 2 Ta at 3.081, 2 Ta at 3.125, 1 Ta at 3.237, 2 Ta at 3.370", "move_off_the_site_ang": 0.09, "bader_charge_e": -1.06, "segregation_on_the_coarser_mesh_eV": -0.151}}, {"height_ang": -2.08, "segregation_energy_eV": {"r2SCAN": -0.078, "PBEsol": -0.088, "RPBE": -0.107}, "r2SCAN": {"without_the_guest": {"neighbours_ang": "1 Ta at 2.810, 1 Ta at 2.824, 2 Ta at 2.843, 2 Ta at 2.856, 2 Ta at 2.862, 1 Ta at 3.281, 2 Ta at 3.289, 2 Ta at 3.385", "bader_charge_e": -0.04}, "neighbours_ang": "1 Ta at 2.856, 2 Ta at 2.879, 1 Ta at 2.894, 1 Ta at 2.917, 1 Ta at 2.938, 2 Ta at 2.955, 1 Ta at 3.161, 2 Ta at 3.251, 2 Ta at 3.485", "move_off_the_site_ang": 0.14, "bader_charge_e": -1.08, "segregation_on_the_coarser_mesh_eV": -0.062}}, {"height_ang": -3.38, "segregation_energy_eV": {"r2SCAN": 0.127}, "r2SCAN": {"without_the_guest": {"neighbours_ang": "2 Ta at 2.843, 3 Ta at 2.862, 2 Ta at 2.868, 1 Ta at 2.909, 1 Ta at 3.258, 2 Ta at 3.289, 2 Ta at 3.301, 1 Ta at 3.318", "bader_charge_e": 0.02}, "neighbours_ang": "1 Ta at 2.903, 2 Ta at 2.908, 2 Ta at 2.932, 1 Ta at 2.937, 1 Ta at 2.953, 1 Ta at 2.973, 2 Ta at 3.261, 1 Ta at 3.288, 1 Ta at 3.330, 2 Ta at 3.345", "move_off_the_site_ang": 0.04, "bader_charge_e": -1.05, "segregation_on_the_coarser_mesh_eV": 0.14}}, {"height_ang": -7.44, "segregation_energy_eV": {"r2SCAN": -0.029}, "r2SCAN": {"without_the_guest": {"neighbours_ang": "7 Ta at 2.862, 1 Ta at 2.866, 3 Ta at 3.302, 3 Ta at 3.309", "bader_charge_e": 0.0}, "neighbours_ang": "3 Ta at 2.928, 4 Ta at 2.935, 1 Ta at 2.941, 1 Ta at 3.312, 2 Ta at 3.317, 3 Ta at 3.325", "move_off_the_site_ang": 0.01, "bader_charge_e": -1.05, "segregation_on_the_coarser_mesh_eV": -0.02}}, {"height_ang": -8.79, "role": "the reference", "stands_at_eV": 0.0, "r2SCAN": {"without_the_guest": {"neighbours_ang": "8 Ta at 2.862, 6 Ta at 3.307", "bader_charge_e": 0.0}, "neighbours_ang": "6 Ta at 2.930, 2 Ta at 2.934, 2 Ta at 3.313, 4 Ta at 3.323", "move_off_the_site_ang": 0.0, "bader_charge_e": -1.05}}], "relaxation_volume_at_the_reference_from_the_cell's_pressure_r2SCAN_ang3": 2.8, "clean_fault_r2SCAN": {"energy_mJ_per_m2": 255, "expansion_along_the_normal_ang": 0.04, "volume_for_each_site_ang3": 18.09}, "perfect_crystal_r2SCAN": {"space_group": "Im-3m (229)", "unstrained_cell_to_which_the_indices_refer": {"a_ang": 3.305, "b_ang": 3.305, "c_ang": 3.305, "alpha": 90.0, "beta": 90.0, "gamma": 90.0}, "bulk_modulus_at_fixed_shape_and_sites_GPa": 200}, "structures_r2SCAN": {"about": "The atoms are those nearest the guest, in Å from it, with z along the fault's normal.", "cell_ang": [[0.0, -9.348, 0.0], [8.587, 4.674, 0.0], [0.0, 0.0, 35.15]], "at_a_height_of_-0.67_ang": ["Te 0.000 0.000 0.000", "Ta -2.876 0.000 0.081", "Ta -0.490 0.000 2.839", "Ta 0.902 -2.385 -1.365", "Ta 0.902 2.385 -1.365", "Ta -1.043 0.000 -2.706", "Ta 2.918 0.000 0.127", "Ta -1.402 2.338 1.435", "Ta -1.402 -2.338 1.435", "Ta 1.521 -2.326 1.429", "Ta 1.521 2.326 1.429", "Ta 1.856 0.000 -2.652", "Ta -1.999 2.363 -1.333", "Ta -1.999 -2.363 -1.333", "Ta 2.409 0.000 2.904", "Ta -3.366 0.000 2.833", "Ta 3.736 -2.338 -1.302", "Ta 3.736 2.338 -1.302", "Ta -0.052 -2.348 -4.007", "Ta -0.052 2.348 -4.007", "Ta 0.030 4.674 0.064", "Ta -3.871 0.000 -2.633", "Ta 0.444 -2.323 4.141", "Ta 0.444 2.323 4.141", "Ta -4.235 2.335 1.442", "Ta -4.235 -2.335 1.442"], "at_the_reference": ["Te 0.000 0.000 0.000", "Ta 2.928 0.000 -0.002", "Ta -2.928 0.000 0.002", "Ta 0.978 -2.392 -1.384", "Ta -0.978 2.392 1.384", "Ta 0.978 2.392 -1.384", "Ta -0.978 -2.392 1.384", "Ta 0.978 0.000 2.766", "Ta -0.978 0.000 -2.766", "Ta 1.907 0.000 -2.709", "Ta -1.907 0.000 2.709", "Ta 1.922 -2.346 1.358", "Ta -1.922 2.346 -1.358", "Ta 1.922 2.346 1.358", "Ta -1.922 -2.346 -1.358", "Ta 0.000 -4.674 0.000", "Ta -3.819 2.341 1.348", "Ta 3.819 -2.341 -1.348", "Ta -3.819 -2.341 1.348", "Ta 3.819 2.341 -1.348", "Ta 3.819 0.000 2.704", "Ta -3.819 0.000 -2.704", "Ta 0.008 -2.342 4.058", "Ta -0.008 -2.342 -4.058", "Ta 0.008 2.342 4.058", "Ta -0.008 2.342 -4.058"]}, "notes_on_the_results": {"doubts": ["The two farthest sites differ by 0.029 eV, or 19% of the largest energy near the fault, so the reference is that uncertain."]}, "run_times": ["r²SCAN relaxation of the perfect crystal, in the DFT code (1 atoms): 18 s on 8 vCPUs (AMD EPYC).", "a search of a boundary's structures on the learned potential PET-MAD (26 atoms): 58 s on 16 vCPUs (AMD EPYC).", "r²SCAN relaxation of a fault, with single points of it and of the perfect crystal, in the DFT code, in which at least one calculation stopped for want of memory (26 atoms): 2,275 s on 16 vCPUs (AMD EPYC).", "a search of a guest's sites and forms on the learned potential PET-MAD (156 atoms): 61 s on 16 vCPUs (AMD EPYC).", "r²SCAN runs of the wide cell without a guest, in the DFT code, 2 runs (156 atoms): 331 to 1,662 s each on 16 vCPUs (AMD EPYC).", "r²SCAN relaxation and single point of a guest at one site, in the DFT code, 5 runs (156 atoms): 1,724 to 4,099 s each on 32 vCPUs (AMD EPYC, AMD EPYC 9755, Intel Xeon).", "PBEsol search for the perfect crystal's volume, in the DFT code (1 atoms): 7 s on 8 vCPUs (AMD EPYC).", "PBEsol single points on r²SCAN's structures, in the DFT code, 3 runs (156 atoms): 1,559 to 2,635 s each on 16 vCPUs (AMD EPYC, Intel Xeon).", "RPBE search for the perfect crystal's volume, in the DFT code (1 atoms): 6 s on 8 vCPUs (AMD EPYC).", "RPBE single points on r²SCAN's structures, in the DFT code, 3 runs (156 atoms): 1,559 to 2,985 s each on 16 vCPUs (AMD EPYC 9755, Intel Xeon, Intel Xeon 6975P-C)."]}